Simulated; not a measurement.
{"reaction": "HfI4 + Al(CH3)3 → Hf(CH3)I3 + Al(CH3)2I", "what": "Exchange of ligands in the gas: I on Hf changes places with CH3 on the Al of Al(CH3)3.", "about": "One reaction of two uncharged molecules in the gas. The first is a precursor for atomic layer or chemical vapour deposition, a fragment of one or the product of its earlier exchanges, and the other a co-reactant, etchant, by-product or radical that it may meet. Such reactions run where doses overlap, and are only analogues of those on a surface. The reaction was listed by rule, so the same pair may react faster in another way, and its molecules may never have been made. Each is taken as a monomer, though some, such as BH3 and many of Al's, dimerise. Formulas show which atoms are joined, and no multiple bonds.", "method": {"program": "PySCF 2.15.1, in Gaussian basis sets with density fitting. Elements beyond Kr have scalar-relativistic core potentials, and lighter ones no relativity.", "search": "The learned potential OrbMol-v2 searched each molecule's shapes, conformers and spins. It sought the path from random guesses with the bonds half made, and by drawing the free molecules together, and followed each saddle down on both sides. Isomers of one complex are taken to interconvert freely.", "structures": "The lowest few forms of each molecule and the lowest path's saddles were relaxed in ωB97X-D3(BJ), in def2-TZVP with def2-SVP on C and H. So were that path's intermediates, and the reactants' complex and the deepest one where the potential binds them by over 34 kJ/mol, in one whole spin. That functional also gave the harmonic vibrations (by finite differences), the dipoles, the Mayer bond orders and the Hirshfeld charges, whose free atoms are spherical, spin-restricted Hartree–Fock ones.", "energies": "Single points on those structures in def2-TZVPD, with no counterpoise correction. ωB97M-V is the main method, and each molecule has the spin that is lowest in it. Open shells are unrestricted, and so is a singlet saddle, pair's complex or molecule with a partly filled d shell, where ωB97X-D3(BJ) finds that lower. Those states were tested for stability only in that functional, from which the others start. The d⁰ molecules of Cr, Ru and Os were tested too, unless a doubt says otherwise, but are taken as open shells only where all four functionals prefer that by 8 kJ/mol or more, since exact exchange favours it. Other singlet molecules are restricted and untested. r²SCAN has no exact exchange, and usually puts barriers too low. Spin–orbit coupling is left out, but for the levels of free O, OH and halogen atoms, which are from separate first-order PBE0 runs in our DFT code.", "CCSD(T)": "On restricted Hartree–Fock orbitals with a frozen core, in def2-TZVPP, plus MP2's change on going to def2-QZVPP. It isn't extrapolated to a complete basis. Transition metals' outer s and p shells, and the d shells of Ga to Br and In to I, are correlated in these valence bases with no counterpoise correction, which overbinds their saddles and complexes (by up to 26 kJ/mol, or 39%, in a few tests in MP2).", "thermal_terms": "Ideal gases at 1 bar, of rigid rotors with unscaled harmonic vibrations, each in one conformer. The entropy of modes under about 100 cm⁻¹ is damped by Grimme's formula. All the methods share these terms.", "rates": "Transition-state theory from the free reactants over each saddle, with Eckart's tunnelling. That is in series with their meeting, as hard spheres 5 Å across, and with the products' parting, by detailed balance with such a meeting (or for a single product, with its falling apart at kT/h). They're forward rates, in the limit of high pressure, with any complex in a steady state. An error of 10 kJ/mol changes one eightfold at 300 °C. The shared entropies' error can be tenfold too, and isn't in the spread."}, "known_errors": ["Against measurements on small molecules, ωB97M-V missed three of our five marks. Its reaction enthalpies are off by 7 kJ/mol on average (8%) in 27 cases with no transition metal, which passed, and by 20 (24%) in 14 with one, which missed. Its 16 rates of abstraction are off threefold on average, which passed. Its 12 other rates are off twentyfold, and their changes between like cases by 106%, which missed. The worst are its only two of transition metals: Ti(NMe2)4 with NH3 is ten million times too slow, for no known reason, and Fe(CO)4 with H2, which changes spin, 20,000 times too fast. Its 20 activation energies are off by 7 kJ/mol (42%), which missed. In that order CCSD(T), which lacks that Ti case, is off by 6%, 16%, elevenfold, eightfold and 21%. Four more cases have no calculated rate. Nearly all the rates are of silanes and germanes, and none is of Mo, W, Ru, Rh or Ir, nor of an exchange between centres, a silylation, an addition to an oxo or a transfer of O.", "In 47 random cases with a rate, most of them small, a separate search from other random starts gave one over ten times higher in 1 (2%), by 300,000 times, and over ten times lower in 2.", "DFT refines only the potential's lowest saddle for a stage, unless that fails. "], "molecules": {"HfI4": {"spin": "singlet", "reacting_bonds": ["Hf–I 2.64 Å, order 1.26"], "charges_e": ["Hf +0.39"], "dipole_D": 0.0, "symmetry_number": 12}, "Al(CH3)3": {"spin": "singlet", "reacting_bonds": ["Al–C 1.96 Å, order 1.05"], "dipole_D": 0.01, "symmetry_number": 6}, "Hf(CH3)I3": {"spin": "singlet", "reacting_bonds": ["Hf–C 2.16 Å, order 1.14"], "charges_e": ["Hf +0.49"], "dipole_D": 1.0, "symmetry_number": 3}, "Al(CH3)2I": {"spin": "singlet", "reacting_bonds": ["Al–I 2.47 Å, order 1.13"], "charges_e": ["Al +0.53"], "dipole_D": 2.25, "symmetry_number": 2}}, "reaction_enthalpy_at_298_K_kJ_mol": {"ωB97M-V": 8.9, "PW6B95-D3(BJ)": 17.6, "PBE0-D3(BJ)": 12.9, "r²SCAN-D4": 11.6, "CCSD(T)": 15.4, "range": "8.7 kJ/mol, 66% of their mean size", "signs": "agree"}, "of_which_zero_point_kJ_mol": -0.6, "reaction_entropy_at_298_K_J_mol_K": 28.4, "ωB97M-V_reaction_free_energy_at_1_bar_kJ_mol": {"100 °C": -2.3, "200 °C": -6.1, "300 °C": -10.1, "400 °C": -14.3}, "paths": [{"whole_spin": "singlet", "tries": 128, "path": "The lowest found. A lower one may exist.", "stages": [{"no_saddle_in_DFT": "On the potential the free reactants can fall together into an intermediate with both the old and the new bonds with no barrier. ωB97X-D3(BJ) single points at 24 places on that approach, from +7 to -114 kJ/mol over those molecules in their lowest spins, rise by 8 kJ/mol, so there may be a barrier of up to about that, but a search from their top found no saddle of this reaction."}, {"saddle_between": "an intermediate with both the old and the new bonds and the products' complex, by descents in DFT", "imaginary_mode_cm-1": "56i", "enthalpy_over_the_free_reactants_at_298_K_kJ_mol": {"ωB97M-V": -3.2, "PW6B95-D3(BJ)": -2.4, "PBE0-D3(BJ)": 0.4, "r²SCAN-D4": 13.9, "range": "17.1 kJ/mol, of values near zero", "signs": "differ"}, "of_which_zero_point_kJ_mol": 3.7, "entropy_at_298_K_J_mol_K": -170.5, "parting": ["Hf–I 3.04 Å, order 0.43", "Al–C 3.33 Å, order 0.06"], "forming": ["Hf–C 2.21 Å, order 1.09", "Al–I 2.53 Å, order 0.87"], "charge_on_the_first_reactants_atoms_e": -0.05, "structure_Å": "Hf 0.00 0.00 0.00; I 0.72 2.82 0.88; I -2.49 0.69 0.77; I -0.57 -2.48 -0.82; I 2.13 -0.59 1.54; Al -0.79 3.76 -0.91; C 0.12 4.33 -2.52; H -0.44 4.05 -3.42; H 0.20 5.43 -2.52; H 1.14 3.92 -2.61; C -2.62 4.18 -0.44; H -3.33 3.57 -1.03; H -2.83 5.24 -0.68; H -2.84 4.01 0.62; C 0.42 0.85 -1.99; H 0.53 0.02 -2.71; H -0.42 1.46 -2.38; H 1.33 1.47 -2.03"}], "lowest_complexes_found": [{"what": "an intermediate with both the old and the new bonds", "enthalpy_over_the_free_reactants_at_298_K_kJ_mol": {"ωB97M-V": -64.8, "PW6B95-D3(BJ)": -78.0, "PBE0-D3(BJ)": -70.3, "r²SCAN-D4": -53.8, "range": "24.2 kJ/mol, 36% of their mean size", "signs": "agree"}, "entropy_at_298_K_J_mol_K": -189.8, "parting": ["Hf–I 2.91 Å, order 0.64", "Al–C 2.01 Å, order 0.79"], "forming": ["Hf–C 2.59 Å, order 0.40", "Al–I 2.60 Å, order 0.64"], "other_bonds_between_the_two": ["Hf–Al 2.79 Å, order 0.17", "Hf–C 2.59 Å, order 0.40"], "charge_on_the_first_reactants_atoms_e": -0.07}, {"what": "the products' complex", "enthalpy_over_the_free_reactants_at_298_K_kJ_mol": {"ωB97M-V": -61.7, "PW6B95-D3(BJ)": -62.6, "PBE0-D3(BJ)": -63.3, "r²SCAN-D4": -48.0, "range": "15.3 kJ/mol, 26% of their mean size", "signs": "agree"}, "entropy_at_298_K_J_mol_K": -158.2, "parting": ["Hf–I 2.87 Å, order 0.67", "Al–C 4.42 Å, order 0.00"], "forming": ["Hf–C 2.16 Å, order 1.22", "Al–I 2.64 Å, order 0.60"], "other_bonds_between_the_two": ["I–Al 2.64 Å, order 0.60"], "charge_on_the_first_reactants_atoms_e": 0.11}]}], "rates": {"°C": [100, 200, 300, 400], "log10_rate_constant_cm3_per_molecule_and_s": {"ωB97M-V": [-14.9, -14.8, -14.7, -14.5], "PW6B95-D3(BJ)": [-15.0, -14.9, -14.7, -14.6], "PBE0-D3(BJ)": [-15.4, -15.2, -15.0, -14.8], "r²SCAN-D4": [-17.3, -16.7, -16.2, -15.9], "range": [2.4, 1.9, 1.5, 1.4]}, "ωB97M-V_log10_chance_per_collision": [-5.3, -5.3, -5.2, -5.1], "ωB97M-V_limited_at_300_°C_by": "a saddle", "ωB97M-V_tunnelling_factor_at_the_highest_saddle": [1.0, 1.0, 1.0, 1.0]}, "doubts": ["Some of these results are doubtful; see the notes after them."], "notes_on_the_results": {"doubts": ["DFT didn't confirm the potential's lowest saddle for a stage of the singlet path, so the one given is from its next, which was up to 39 kJ/mol higher.", "A stage of the singlet path has no saddle in DFT, and its rate takes that stage to be no bottleneck.", "Its highest saddle lies below the free reactants in electronic energy, where transition-state theory overstates the rate."]}, "run_times": ["search over shapes, conformers and spins, with the learned potential OrbMol-v2, 4 runs (5 to 13 atoms): 14 to 26 s each on 4 vCPUs (AMD EPYC, Intel Xeon).", "ωB97X-D3(BJ) relaxations and vibrations, and single points in four functionals, in PySCF, 2 runs (5 to 8 atoms): 308 to 455 s each on 8 vCPUs (AMD EPYC).", "ωB97X-D3(BJ) relaxations and vibrations, and single points in four functionals, in PySCF, 2 runs (10 to 13 atoms): 277 to 320 s each on 4 vCPUs (AMD EPYC).", "search for a reaction's path, with the learned potential OrbMol-v2, 2 runs (18 atoms): 247 to 450 s each on 16 vCPUs (AMD EPYC, Intel Xeon).", "ωB97X-D3(BJ) single points along a path, and a saddle search from its top, in PySCF (18 atoms): 6,809 s on 16 vCPUs (AMD EPYC).", "ωB97X-D3(BJ) saddle search and vibrations, and single points in four functionals, in PySCF (18 atoms): 7,805 s on 16 vCPUs (AMD EPYC).", "ωB97X-D3(BJ) relaxation of a complex, its vibrations, and single points in four functionals, in PySCF, 2 runs (18 atoms): 2,627 to 2,844 s each on 16 vCPUs (AMD EPYC).", "CCSD(T) in a triple-zeta basis, and MP2 in that and a quadruple-zeta one, in PySCF, 2 runs (5 to 8 atoms): 1,367 to 1,436 s each on 16 vCPUs (AMD EPYC, Intel Xeon).", "CCSD(T) in a triple-zeta basis, and MP2 in that and a quadruple-zeta one, in PySCF, 2 runs (10 to 13 atoms): 258 to 398 s each on 8 vCPUs (AMD EPYC)."]}